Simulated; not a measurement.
{"formula": "ZrV3B4", "space_group": "Pmm2", "property": "orbital make-up of the electronic states", "method": {"name": "r²SCAN, with Löwdin's projections of the states", "program": "our DFT code", "known_error": "In our tests on 61 crystals, our DFT code and VASP agreed within 0.05 eV on a centre and 1 point on a share nine times in ten, but another choice of orbitals often changes a share by 10 to 60% of itself, and typically moves a centre by 0.1 eV, or by 0.3 for an early metal's d and 0.7 for a metal's p."}, "notes": ["Our DFT code projects the states on free atoms' orbitals, made orthogonal by Löwdin's method, and our own script averages over energy, so counts and shares are approximate.", "A shell's centre is the mean energy of the middle 80% of its filled states, over all its element's atoms, and its marks are the means around their 10% and 90% points. Its count includes its share of the bonds, so a formally empty shell has one too.", "Energies are from the Fermi level, and states are counted down to −17 eV. A shell may have gaps between its marks, so its centre is a mean and needn't be a level. Weight in a distant band can pull a mark far out, and the centre too.", "Densities of states are of both spins, and are converged to about 5%, except beside narrow peaks and in dips. Those at the Fermi level are averaged over about 0.1 eV, so beside a steep edge they take in its tail.", "The rest of the states lies in shells that aren't named, such as most elements' outer s, or in no orbital, as between the atoms. Most metals' empty p shells aren't projected on, so their neighbours' counts and shares take in part of that weight."], "structure": {"cell": {"a": 3.025, "b": 3.132, "c": 8.566}, "sites": [["Zr", "1a", 0, 0, 0], ["V", "1b", 0, 0.5, 0.4957], ["V", "1c", 0.5, 0, 0.6901], ["V", "1d", 0.5, 0.5, 0.2289], ["B", "1a", 0, 0, 0.3011], ["B", "1b", 0, 0.5, 0.7681], ["B", "1c", 0.5, 0, 0.4184], ["B", "1d", 0.5, 0.5, 0.8714]], "relaxed_in": "r²SCAN", "starting_structure": "a guess, made by putting other elements into a structure that a learned potential had relaxed, and scaling its cell"}, "values": {"filled_shells": {"Zr 4d": {"electrons_per_atom": 3.1, "centre_eV": -2.42, "lower_mark_eV": -6.7, "upper_mark_eV": -0.5}, "V 3d": {"electrons_per_atom": 3.9, "centre_eV": -2.02, "lower_mark_eV": -5.3, "upper_mark_eV": -0.4}, "B 2p": {"electrons_per_atom": 2.6, "centre_eV": -4.04, "lower_mark_eV": -8.3, "upper_mark_eV": -1.7}}, "states_at_the_fermi_level_per_eV_per_atom": 0.31, "mean_states_per_eV_per_atom_in_ranges_from_the_fermi_level": {"−1.5 to 0 eV": 0.55, "−0.3 to 0 eV": 0.4, "0 to 0.3 eV": 0.23, "0 to 1.5 eV": 0.4}, "shares_at_the_fermi_level_percent": {"V 3d": 74, "Zr 4d": 15, "B 2p": 7, "the rest": 4}, "states_at_the_fermi_level_per_eV_per_atom_of_its_element": {"Zr 4d": 0.36, "V 3d": 0.61, "B 2p": 0.044}}, "ground_state": {"method": "r²SCAN", "program": "our DFT code", "energy_above_hull_meV_per_atom": 111, "magnetic_order": "none"}, "notes_on_the_results": {"notes": ["Within 1.5 eV of the Fermi level the density of states, per eV and atom and averaged over about 0.1 eV, is highest (0.96) at −0.60 eV. It stays above half of that from −0.83 to −0.23 eV. Within 1.5 eV of the Fermi level it is lowest (0.20) at +0.20 eV."]}, "run_times": {"this_property": ["Our DFT code, r²SCAN single point with density of states (8 atoms, 528 k-points, 3,696-point k-mesh for the density of states): 25 s on 16 vCPUs (AMD EPYC)."]}}